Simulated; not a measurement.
{"title": "Electromigration barriers: the Ti vacancy in TiSi2", "crystal": {"formula": "TiSi2", "structure": "C54", "space group": "Fddd (70)", "r²SCAN conventional cell's edges in Å, and its angles": [4.779, 8.228, 8.522, 90.0, 90.0, 90.0]}, "method": "Plane-wave PAW DFT in our DFT code, in a periodic cell of 96 sites, at the perfect crystal's lattice at 0 K, with no spin–orbit coupling or zero-point energy. The learned potential PET-MAD proposed the starting structures, and gives none of the values. Structures and vibrations are r²SCAN's, without spin, with 0.25 eV of Gaussian smearing and k-points about 0.25 Å⁻¹ apart. Energies are single points on an interpolated mesh that is three times as fine, extrapolated from 0.15 eV of smearing to none, each with a search for lower electronic and magnetic states at 0.38 Å⁻¹. PBEsol and RPBE take those structures, scaled to their own volumes of the crystal. The smooth cutoff's middle is 360 eV in r²SCAN and 360 eV in the others. Each energy is corrected to zero pressure, by r²SCAN's stress and bulk modulus.", "lab_check": "This method missed its lab check. The main method differed from the measured values of 12 energies of vacancies' formation and migration by 12% on average; 5 elements' activation energies of self-diffusion by 3% on average; 5 elements' diffusion coefficients at high temperatures by a factor of 6.9 on average (all too low); 7 tracers' activation energies in compounds by 27% on average (5 too high); and 4 tracers' diffusion coefficients in compounds by a factor of 110 on average (all too low). Those are in Al, Co, Cu, Mo, MoSi2, Ni2Si, Ni3Al, NiAl, TiAl and W, and we found no firm value for Ru, Rh or Ir. Only the compounds' tracers were outside our limits. Compounds were taken as exactly stoichiometric, though a slight excess of one element can move their energies by more than these misses.", "our_tests": "In r²SCAN, in five or six crystals of high symmetry, cells of over twice the size moved 24 single defects' formation energies by 2% on average (0.13 eV at most), and 10 vacancies' barriers by 2% (0.08 eV). One of those cells' 9 searches for an interstitial missed its lowest form, by 0.2 eV. Denser k-points moved such energies by under 1% on average, and prefactors by up to threefold. A second search, on another potential, repeated 20 of 20 defects' barriers, and VASP's single points differed on 13 by under 1% on average (0.04 eV at most). A search can still miss a lower form or route. ", "about": "As this defect travels it carries 1 Ti atom the other way. A migration barrier is the highest saddle of the lowest route found on which the defect advances without end, over the lowest form that has the same atoms, which needn't lie on that route. How much it carries depends on its number too, so the activation energy adds its formation energy, with atoms taken from or given to the bulk. That is an effective energy at 300 °C, with the chemical potentials that the bulk's single defects set at the exact composition. Rates are from classical harmonic transition-state theory, with the forms in equilibrium with each other, and are poor for barriers under about 0.15 eV. All methods use r²SCAN's vibrations of all the free atoms, in which any mode under 1.0 THz counts as that, but for a saddle's unstable one. Diffusion is that of a walk on the listed hops. A hop with no prefactor of its own takes that of r²SCAN's limiting one, and a form with no vibrations of its own takes the entropy of r²SCAN's lowest. The walk's count of parallel paths can be threefold off. The temperatures stand for a working chip, an accelerated test and the hottest step in making its wiring, at zero pressure. The current's force isn't calculated here. Lengths are in Å, volumes in Å³, charges in e and moments in μB. Bader charges are rough, and are left out where the program found their basins unstable.", "search": {"about": "The potential tried hops of near atoms of either element into an empty site, and of two in a chain where one alone fell back. The defect had to stay within about 5 Å across, with at most three further misplaced atoms or empty sites. It sought no saddle over 7 eV. r²SCAN screened the likely hops by single points, and refined the lowest routes by climbing-image elastic bands.", "on the potential": {"forms": 31, "elastic bands": 182}, "in r²SCAN": {"single points": 21, "relaxations": 1, "elastic bands": 1}}, "effective formation energy of its lowest form, eV": {"r²SCAN": 2.61, "PBEsol": 2.54, "RPBE": 2.31, "spread": "0.30 eV, or 12% of their mean size"}, "supercell": [[0.0, 8.2276, 8.5219], [0.0, -8.2276, 8.5219], [9.5573, -8.2276, 0.0]], "perfect crystal, in r²SCAN": {"Si": {"mean Bader charge": -0.62, "mean Bader volume": 16.1}, "Ti": {"mean Bader charge": 1.25, "mean Bader volume": 9.7}}, "forms, with energies over each method's lowest": [{"form": 1, "energy, eV": {"r²SCAN": 0.0, "PBEsol": 0.0, "RPBE": 0.0}, "in r²SCAN": {"parts": [{"part": "Ti vacancy", "neighbours": {"Si": "4 at 2.42, 4 at 2.73, 2 at 2.79"}, "neighbours in the perfect cell": {"Si": "4 at 2.55, 4 at 2.74, 2 at 2.78"}, "neighbours' mean Bader charges": {"Si": -0.49}}], "structure": {"elements, in order": "Si64Ti31", "positions": [[8.3579, -7.5208, 6.4045], [8.3579, -4.8205, 6.3785], [0.002, 1.3261, 8.5236], [0.0893, 6.8159, 8.5979], [8.3603, -11.6265, 10.6559], [8.3603, -8.9423, 10.6489], [-0.0022, -2.7753, 12.7827], [0.0021, 2.7944, 12.7793], [5.9733, -3.3945, 6.3915], [5.9732, -0.7266, 6.3914], [7.1772, -2.7745, 8.5156], [7.1627, -13.6719, 8.5256], [5.9557, -7.5094, 10.6532], [5.9909, -4.8316, 10.6533], [7.1628, -6.8973, 12.7789], [7.1773, -9.5669, 4.2673], [8.3747, -3.3995, 10.6346], [8.3745, -8.9412, 2.1484], [0.0894, -2.7025, 4.1859], [0.002, 2.7877, 4.2593], [8.3711, -7.5089, 14.9164], [8.3712, -13.0603, 6.3882], [0.002, -6.908, 8.5254], [-0.0022, -1.3385, 8.5221], [1.1944, 0.7351, 2.1304], [1.1945, -4.8545, 10.6524], [2.3871, 1.3192, 4.2573], [2.3914, -1.3385, 12.7828], [1.1818, -3.3768, 6.3902], [1.2075, -0.7374, 6.3903], [2.3914, -2.7752, 8.5221], [2.3873, 2.7945, 8.5254], [3.5753, 0.7188, 6.3883], [3.5754, -4.8326, 14.9165], [4.7837, 1.3305, 8.5257], [4.7696, -9.5668, 8.5155], [3.5862, -3.3989, 10.6488], [3.5861, -0.7147, 10.6559], [4.7753, -2.7777, 12.7789], [4.7752, -5.4554, 4.2588], [5.9907, 0.7182, 10.6514], [5.9558, -4.8318, 2.1295], [7.1713, -6.8861, 4.2588], [7.1712, -9.5637, 12.779], [5.9734, -3.3872, 14.9133], [5.9734, -8.9469, 6.3914], [7.1712, -11.0054, 8.5259], [7.1714, -5.4552, 8.524], [1.2076, 4.8511, 6.3929], [1.1818, -0.7373, 14.9148], [2.3, 5.5257, 8.5978], [2.3873, -5.4398, 8.5234], [1.1947, 0.7408, 10.6524], [1.1948, 3.3795, 10.6524], [2.3874, 1.3261, 12.7812], [2.3001, -1.4114, 4.1858], [3.572, -3.3997, 2.1484], [3.5721, -8.9418, 10.6343], [4.7694, -2.7746, 4.2674], [4.7838, -5.4443, 12.7789], [3.5888, -7.5209, 6.3785], [3.5887, -4.8206, 6.4044], [4.7753, -6.8859, 8.5241], [4.7753, -1.336, 8.5259], [-0.005, 4.0794, 8.4987], [1.1999, -6.1707, 6.3914], [-0.0059, -0.0053, 12.7756], [8.3635, -6.1638, 2.1279], [7.1905, -0.022, 8.5298], [8.3728, -10.2926, 6.3847], [7.1907, -4.0917, 12.7748], [1.1894, 2.0568, 6.3914], [-0.005, 0.0345, 4.2844], [1.1946, -2.0569, 10.6524], [-0.0061, -4.1085, 8.5292], [3.5737, -2.065, 14.9202], [2.3953, -4.1085, 12.7756], [3.5829, 2.0501, 10.6498], [2.3952, -0.0052, 8.5292], [5.9543, -10.2845, 10.6524], [4.756, -4.0917, 0.008], [5.9733, -6.1707, 6.3914], [4.7796, -8.2249, 4.2571], [8.3729, -2.0488, 6.3984], [7.167, -4.1165, 4.2572], [8.3637, -6.1773, 10.6549], [7.1671, -8.2249, 8.5258], [3.5828, -6.1639, 10.6549], [2.3944, -8.1929, 8.4987], [3.5736, -2.0489, 6.3847], [2.3944, -4.1484, 4.2843], [5.9733, -6.1708, 14.9133], [4.7558, -0.0222, 4.2528], [5.9923, -2.0568, 10.6524], [4.7795, -4.1164, 8.5257]]}}}], "hops, with energies likewise": [{"hop": 1, "from form": 1, "to form": 1, "moves": ["Ti goes 3.27 Å along about ⟨111⟩, from Ti's site to Ti's site"], "saddle, eV": {"r²SCAN": 3.83, "PBEsol": 3.83, "RPBE": 3.56}, "r²SCAN Vineyard prefactor from form 1, THz": 31.0}], "directions": {"along a": {"the hops in one period of r²SCAN's route, each in some orientation and sense": [1, 1], "limiting hop": {"r²SCAN": 1, "PBEsol": 1, "RPBE": 1}, "migration barrier, eV": {"r²SCAN": 3.83, "PBEsol": 3.83, "RPBE": 3.56, "spread": "0.27 eV, or 7% of their mean size"}, "activation energy, with its formation, eV": {"r²SCAN": 6.44, "PBEsol": 6.36, "RPBE": 5.87, "spread": "0.57 eV, or 9% of their mean size"}, "r²SCAN migration volume": 8.4, "r²SCAN barrier in the fixed cell, with the structures' own k-points and smearing, eV": {"our DFT code": 3.84, "VASP's single points on our DFT code's structures": 3.86}, "rates": {"r²SCAN unstable mode, i THz": 4.7, "r²SCAN Vineyard prefactor from form 1, in the fixed cell, THz": 31.0, "prefactor with thermal expansion, as used, THz": 650.0, "log10 of the passages over one such saddle each way, per second, over the number of defects in the lowest form": {"100 °C": {"r²SCAN": -36.9, "PBEsol": -36.9, "RPBE": -33.3, "spread": 3.6}, "300 °C": {"r²SCAN": -18.9, "PBEsol": -18.8, "RPBE": -16.5, "spread": 2.4}, "400 °C": {"r²SCAN": -13.9, "PBEsol": -13.8, "RPBE": -11.8, "spread": 2.1}}}, "log10 of the defect's own diffusion coefficient at 300 °C, in cm²/s": {"r²SCAN": -34.4, "PBEsol": -34.4, "RPBE": -32.0}, "limiting saddle, in r²SCAN": {"moving atoms": [{"element": "Ti", "off the straight line": 0.0, "neighbours": {"Si": "2 at 2.40, 2 at 2.46"}, "Bader charge": 1.21, "Bader volume": 11.5}], "structure": {"elements, in order": "Si64Ti31", "positions": [[8.3641, -7.482, 6.3981], [8.46, -4.7692, 6.4784], [-0.0169, 1.2914, 8.5092], [-0.0336, 7.2094, 8.4082], [8.3536, -11.6454, 10.6654], [8.3497, -8.9591, 10.6455], [0.0068, -2.8047, 12.7897], [-0.0385, 2.7997, 12.851], [5.9826, -3.3924, 6.39], [5.9792, -0.7177, 6.3878], [7.1873, -2.6849, 8.526], [7.1711, -13.6621, 8.5445], [5.9615, -7.5226, 10.6532], [5.936, -4.8734, 10.6854], [7.1515, -6.9132, 12.793], [7.177, -9.5858, 4.239], [8.0861, -3.504, 10.7204], [8.3753, -9.0789, 2.0935], [0.0476, -2.7577, 4.1385], [-0.0124, 2.7949, 4.2781], [8.3763, -7.4965, 14.9055], [8.3683, -13.0386, 6.4364], [0.0105, -6.8101, 8.5242], [-0.0041, -1.3081, 8.5101], [1.2115, 0.7655, 2.1432], [1.1988, -4.8626, 10.6642], [2.3878, 1.3113, 4.2544], [2.3836, -1.3598, 12.7379], [1.1879, -3.3659, 6.3846], [1.2071, -0.738, 6.3743], [2.3984, -2.753, 8.5089], [2.3767, 2.9083, 8.559], [3.5777, 0.7273, 6.3794], [3.5749, -4.8126, 14.9353], [4.7743, 1.3405, 8.5189], [4.8158, -9.525, 8.4889], [3.5647, -3.4001, 10.6492], [3.5808, -0.7363, 10.6298], [4.7766, -2.8082, 12.7653], [4.7728, -5.4529, 4.2646], [5.9776, 0.7164, 10.6554], [5.9796, -4.855, 2.1456], [7.1742, -6.898, 4.2729], [7.169, -9.5874, 12.7724], [5.9753, -3.3625, 14.9309], [5.998, -8.9324, 6.3732], [7.1872, -10.9982, 8.525], [7.1678, -5.4747, 8.54], [1.1471, 4.8148, 6.5136], [1.2332, -0.7428, 14.8453], [2.6658, 5.5608, 8.4538], [2.4022, -5.4393, 8.5287], [1.1842, 0.6393, 10.6501], [1.2283, 3.075, 10.7662], [2.3756, 1.3258, 12.7906], [2.2919, -1.4015, 4.174], [3.5647, -3.4858, 2.1263], [3.5841, -8.9237, 10.6344], [4.7693, -2.7783, 4.2624], [4.7539, -5.4659, 12.8011], [3.6004, -7.4851, 6.3813], [3.5829, -4.811, 6.4019], [4.7903, -6.8758, 8.5211], [4.7724, -1.3157, 8.5068], [0.5974, 5.1423, 9.5873], [1.2162, -6.1547, 6.3997], [-0.0215, -0.0161, 12.7746], [8.3648, -6.195, 2.1369], [7.1575, 0.0484, 8.5196], [8.3752, -10.2918, 6.3687], [7.1367, -4.1425, 12.8512], [1.207, 2.029, 6.3745], [-0.0124, 0.028, 4.278], [1.1805, -2.086, 10.6366], [0.0141, -4.0847, 8.5376], [3.6152, -2.0283, 14.845], [2.3768, -4.1066, 12.8056], [3.5945, 2.0085, 10.6546], [2.3871, 0.0242, 8.5155], [5.9467, -10.2988, 10.6463], [4.8147, -4.1146, 0.0084], [5.9971, -6.1401, 6.4], [4.7703, -8.2344, 4.2492], [8.3924, -2.0391, 6.4028], [7.1805, -4.1315, 4.2826], [8.3706, -6.1852, 10.6836], [7.1723, -8.2255, 8.5186], [3.5797, -6.1728, 10.6557], [2.3814, -8.2131, 8.4907], [3.5714, -2.0392, 6.3699], [2.3595, -4.1316, 4.2496], [5.9816, -6.1639, 14.9251], [4.7548, -0.0306, 4.2524], [5.9372, -2.0561, 10.644], [4.8052, -4.0996, 8.5279]]}}}, "along b": {"the hops in one period of r²SCAN's route, each in some orientation and sense": [1, 1], "limiting hop": {"r²SCAN": 1, "PBEsol": 1, "RPBE": 1}, "energies and rates": "the same as along a", "log10 of the defect's own diffusion coefficient at 300 °C, in cm²/s": {"r²SCAN": -33.9, "PBEsol": -33.9, "RPBE": -31.6}}, "along c": {"the hops in one period of r²SCAN's route, each in some orientation and sense": [1, 1], "limiting hop": {"r²SCAN": 1, "PBEsol": 1, "RPBE": 1}, "energies and rates": "the same as along a", "log10 of the defect's own diffusion coefficient at 300 °C, in cm²/s": {"r²SCAN": -33.9, "PBEsol": -33.9, "RPBE": -31.5}}}, "for reference, copper's vacancy, calculated alike": {"migration barrier, eV": {"r²SCAN": 0.81, "PBEsol": 0.82, "RPBE": 0.69}, "activation energy, with its formation, eV": {"r²SCAN": 1.96, "PBEsol": 2.07, "RPBE": 1.68}}, "run_times": ["r²SCAN relaxation of the crystal, and its stresses in each functional, in our DFT code (6 atoms): 114 s on 16 vCPUs (AMD EPYC).", "r²SCAN relaxation in our DFT code, 2 runs (95 to 96 atoms): 11 s each on one H200.", "r²SCAN single point, with a search for lower electronic states, in our DFT code, 3 runs (95 to 96 atoms): 15 to 20 s each on one H200.", "PBEsol single point, with a search for lower electronic states, in our DFT code, 3 runs (95 to 96 atoms): 15 to 17 s each on one H200.", "RPBE single point, with a search for lower electronic states, in our DFT code, 3 runs (95 to 96 atoms): 12 to 22 s each on one H200.", "r²SCAN vibrations in our DFT code, 4 runs (95 to 96 atoms): 12 to 245 s each on one H200.", "search for forms and paths on a learned potential (95 atoms): 1,141 s on 16 vCPUs (AMD EPYC).", "r²SCAN single points on proposed structures in our DFT code, 4 runs (95 atoms): 11 to 16 s each on one H200.", "r²SCAN climbing-image elastic band in our DFT code (95 atoms): 333 s on 16 vCPUs (AMD EPYC)."]}